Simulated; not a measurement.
{"series": "Adsorption of N2H4 on α-Al₂O₃(0001)", "what_changes": "how the surface is ended", "about": "These values are gathered from the members' own records, and the series may have further members that aren't given here. A pair of members is compared in the methods that have both. The methods disagree on it if two put it in opposite orders, each by more than any stated margin, and it's otherwise too close to tell if one is within that margin. Signs are counted likewise. A percentage is null where the mean size is within the margin. Agreement between methods doesn't show that they're right.", "quantities": [{"quantity": "adsorption energy, in eV", "methods_and_checks": ["Plane-wave PAW DFT, with one adsorbate in a periodic slab's cell. A learned potential proposed the poses, r²SCAN+rVV10 relaxed the best, and the other functionals took its lowest structure, which they relaxed again on metals and left as it was elsewhere, so another form may be lower in them. Each value is for the lowest structure found in which the adsorbate stays whole, counted from the clean slab and the free adsorbate, and is negative for binding. A member that reacted in every start, or in effect in its lowest structure, is missing. Reactions weren't searched for and no barrier was calculated, so a member with no remark on a lower product may be only metastable too. Members can also differ in their cell, as each one's coverage shows, and unlike surfaces in their slab's thickness and in how fully they're ended."], "members": [{"member": "bare α-Al₂O₃(0001)", "note": "0.7 per nm²; N bonded to the surface's Al at 1.96 Å", "r²SCAN+rVV10": -2.04, "rev-vdW-DF2": -1.86, "RPBE-D3": -1.82, "HSE06-D3": -2.02, "ωB97M-V": -1.97}, {"member": "fluorinated α-Al₂O₃(0001), with 15.3 bridging F per nm²", "note": "0.7 per nm²; no bond to the surface; its class is unchecked against measurements", "r²SCAN+rVV10": -0.28, "rev-vdW-DF2": -0.22, "RPBE-D3": -0.21, "HSE06-D3": -0.26, "ωB97M-V": -0.28}, {"member": "hydroxylated α-Al₂O₃(0001), with 15.3 bridging OH per nm²", "note": "0.7 per nm²; hydrogen-bonded; its class is unchecked against measurements", "r²SCAN+rVV10": -0.68, "rev-vdW-DF2": -0.66, "RPBE-D3": -0.63, "HSE06-D3": -0.68, "ωB97M-V": -0.64}], "agreement": {"margin": 0.05, "all methods": {"on_each_member's_sign": {"agree": 3, "disagree": 0}, "on_each_pair's_order": {"agree": 3, "disagree": 0}}, "rev-vdW-DF2 against r²SCAN+rVV10": {"on_each_member's_sign": {"agree": 3, "disagree": 0}, "on_each_pair's_order": {"agree": 3, "disagree": 0}, "mean_difference": 0.0867, "mean_absolute_difference_as_percent_of_the_mean_size": 8.7, "mean_absolute_difference_in_changes_between_members_as_percent_of_their_mean_size": 9.1}, "RPBE-D3 against r²SCAN+rVV10": {"on_each_member's_sign": {"agree": 3, "disagree": 0}, "on_each_pair's_order": {"agree": 3, "disagree": 0}, "mean_difference": 0.113, "mean_absolute_difference_as_percent_of_the_mean_size": 11.3, "mean_absolute_difference_in_changes_between_members_as_percent_of_their_mean_size": 9.7}, "HSE06-D3 against r²SCAN+rVV10": {"on_each_member's_sign": {"agree": 3, "disagree": 0}, "on_each_pair's_order": {"agree": 3, "disagree": 0}, "mean_difference": 0.0133, "mean_absolute_difference_as_percent_of_the_mean_size": 1.3, "mean_absolute_difference_in_changes_between_members_as_percent_of_their_mean_size": 1.1}, "ωB97M-V against r²SCAN+rVV10": {"on_each_member's_sign": {"agree": 3, "disagree": 0}, "on_each_pair's_order": {"agree": 3, "disagree": 0}, "mean_difference": 0.0367, "mean_absolute_difference_as_percent_of_the_mean_size": 3.7, "mean_absolute_difference_in_changes_between_members_as_percent_of_their_mean_size": 4.0}}}]}